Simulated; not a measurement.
{"material": "Pm-3m BaSnO₃(100) on R-3m Ba₃V₂O₈(0001)", "family": "junctions of semiconductors and insulators", "design": {"substrate": "Ba3V2O8", "film": "BaSnO3", "fit": 1}, "method": "One abrupt interface between two stoichiometric slabs in vacuum, at 0 K, with the film strained to the substrate. Indices are on the axes of each space group's standard setting. Each crystal was relaxed beforehand in r²SCAN+rVV10 in VASP. The learned potential PET-MAD ranked its faces and endings, and with D3 chose the arrangement, and but for magnetic metals and some other magnets set the film's thinning and inner displacements and each slab's far face, which DFT holds as they are. r²SCAN+rVV10 in our DFT code (PAW, 480 eV, dipole correction) relaxed up to 6 Å on each side of the interface, and the same atoms of each slab alone, for up to three pairs of endings. The values are those of the pair with the highest work of separation less the cost of its two cuts, which is the potential's less what the bare slabs gain in DFT. Band edges are those of the unstrained bulk crystals in HSE06, plus any spin–orbit shift from r²SCAN in VASP, lined up by the atoms' potentials in each slab's middle, and followed to the interface along any field there.", "check_against_measurements": {"summary": "The valence offsets were compared with published measurements on 103 pairs, whatever face was measured, and the conduction offsets on 40, many of them derived from measured gaps. They were 0.91 and 0.93 eV off (root mean square). Half of the valence offsets were within 0.38 eV, but 19 missed by over 1 eV, and the worst by 3.9 eV. Sorted afterwards, those with a face that is said to be made neutral by a partly filled plane, or with a warning of a field, did no better than predicting no change, and those with a gap of over 6 eV were about 1.2 eV off. The work and the dipole are unchecked. About a fifth of the library was added after this comparison: most of its magnets, ordered alloys and semimetals, every crystal of over 24 atoms, and those with Pr, Nd or a noble gas.", "properties": {"valence offset": {"bar": "missed, with a mean error in a change of 0.92 eV, against a bar of 0.35 and 1.76 for predicting no change", "least_change_taken_as_resolved": "0.95 eV"}, "conduction offset": {"bar": "missed, with a mean error in a change of 0.70 eV, against a bar of 0.35 and 1.42 for predicting no change", "least_change_taken_as_resolved": "0.95 eV"}}}, "known_limit": "Our DFT code often warns that a k-mesh, which is shifted off Γ, lacks the crystal's symmetry. For 107 bulk crystals with that warning, the HSE06 gaps were within 0.1 eV of VASP's. Its effect on the slabs is untested.", "warnings": ["Nothing tests how far the two crystals would react in time, or whether this interface could be grown. Other faces, endings or oxygen contents can give very different values."], "substrate": {"formula": "Ba3V2O8", "space_group": "R-3m", "lattice_lengths_A": [5.751, 5.751, 21.286], "face": "(0001)", "cells_in_the_ending": 1, "outer_planes_before_relaxing": "Ba, O₃ at 0.6 Å, V at 1.2 Å, BaO₂ at 2.7 Å", "on_the_relaxed_bare_face": "each element's outermost atom lies at a depth of 0.0 Å for Ba, 0.4 Å for O and 1.0 Å for V", "hse06_gap_eV": 5.34, "r2scan_rvv10_gap_without_spin_orbit_coupling_eV": 4.16, "spin_orbit_coupling_included": true, "bare_ionisation_energy_eV": 5.45, "bare_electron_affinity_eV": 0.11}, "film": {"formula": "BaSnO3", "space_group": "Pm-3m", "lattice_lengths_A": [4.123, 4.123, 4.123], "face": "(100)", "cells_in_the_ending": 1, "outer_planes_before_relaxing": "SnO₂, BaO at 2.1 Å", "on_the_relaxed_bare_face": "each element's outermost atom lies at a depth of 0.0 Å for O, 0.0 Å for Sn and 2.0 Å for Ba", "note": "The lattice lengths are the unstrained crystal's, and the bare levels the strained film's.", "hse06_gap_eV": 2.58, "r2scan_rvv10_gap_without_spin_orbit_coupling_eV": 1.63, "spin_orbit_coupling_included": true, "bare_ionisation_energy_eV": 6.93, "bare_electron_affinity_eV": 4.35}, "fit": "5 cells of BaSnO₃(100) on 3 of Ba₃V₂O₈(0001), with [011] along [1-210], in 85.9 Å² and 242 atoms; the film is strained by +2.5% and −1.4% in the plane and −0.1% along its normal", "values": {"valence_offset_eV": 0.9, "conduction_offset_eV": -1.86, "work_of_separation_J_per_m2": 0.91, "shortest_distance_across_A": 2.11, "interface_dipole_eV": 2.38, "alignment": "straddling (type I), with the lower conduction edge in BaSnO₃ and the higher valence edge in BaSnO₃"}, "standard_errors": {}, "definitions": {"valence_offset_eV": "The film's valence edge less the substrate's.", "conduction_offset_eV": "The film's conduction edge less the substrate's.", "work_of_separation_J_per_m2": "The energy to part the interface into two relaxed slabs, with the film still strained.", "shortest_distance_across_A": "The shortest distance between an atom of the substrate and one of the film.", "interface_dipole_eV": "How far joining raises the film's levels against the substrate's, from where a common vacuum level puts them."}, "search": ["the learned potential PET-MAD, with D3's dispersion, relaxed 32 placings of 2 pairs of endings, and has a work of separation of 0.94 J/m² for this one", "Ba₃V₂O₈ ends, before relaxing and in one cell of its face, in Ba, O₃ at 0.6 Å, V at 1.2 Å, BaO₂ at 2.7 Å", "BaSnO₃ ends, before relaxing and in one cell of its face, in SnO₂, BaO at 2.1 Å"], "other_endings": ["in the same DFT with BaSnO₃ ending in BaO, SnO₂ at 2.1 Å, which ranks 0.36 J/m² behind: valence offset +0.85 eV, conduction offset −1.90 eV, dipole +0.35 eV and work of separation 0.55 J/m², with a bare ionisation energy of 4.95 eV for BaSnO₃ and O–Ba nearest across (its joined cell's furthest atom, of Ba, moved 0.46 Å)"], "bonding": "shortest distance across 2.11 Å (Sn–O, the film's atom first); contacts within 1.17 times their covalent radii and 0.7 Å of both atoms' shortest: Sn–O 3.5 per nm² at 2.11–2.23 Å, O–Ba 11.6 per nm² at 2.62–3.13 Å, Sn–Ba 1.2 per nm² at 3.06 Å", "structure": {"cell_A": [[5.751, 0.0, 0.0], [-2.875, 14.941, 0.0], [0.0, 0.0, 53.76]], "symbols": "Ba O O O V O Ba O V O O O Ba Ba O O O V O Ba O V O O O Ba Ba O O O V O Ba O V O O O Ba Ba O O O V O Ba O V O O O Ba Ba O O O V O Ba O V O O O Ba Ba O O O V O Ba O V O O O Ba Ba O O O V O Ba O V O O O Ba Ba O O O V O Ba O V O O O Ba Ba O O O V O Ba O V O O O Ba Ba O Sn O O Ba O Sn O O Ba O Sn O O Ba O Sn O O Ba O Sn O O Ba O Sn O O Ba O Sn O O Ba O Sn O O Ba O Sn O O Ba O Sn O O Ba O Sn O O Ba O Sn O O Ba O Sn O O Ba O Sn O O Ba O Sn O O Ba O Sn O O Ba O Sn O O Ba O Sn O O Ba O Sn O O Ba O Sn O O Ba O Sn O O Ba O Sn O O Ba O Sn O O Ba O Sn O O Ba O Sn O O", "substrate_atoms": 117, "positions_from_the_learned_potential_A": [[2.88, 4.98, 6.78], [4.27, 2.44, 7.24], [1.5, 2.48, 7.24], [2.85, 0.06, 7.23], [2.88, 1.66, 7.83], [2.87, 14.93, 9.25], [0.0, 3.33, 9.32], [2.88, 1.64, 9.54], [5.75, 0.0, 10.96], [1.48, 4.17, 11.52], [4.27, 4.17, 11.52], [-0.0, 1.62, 11.52], [2.88, 1.66, 12.1], [-0.0, 3.32, 13.73], [1.4, 0.81, 14.3], [4.35, 0.81, 14.3], [2.88, 3.36, 14.3], [5.75, 0.0, 14.89], [0.0, 3.32, 16.33], [2.88, 1.66, 16.46], [2.88, 4.98, 16.59], [-0.0, 3.32, 18.04], [4.35, 2.51, 18.62], [1.4, 2.51, 18.62], [0.0, 4.94, 18.62], [0.0, 0.0, 19.19], [2.88, 1.66, 20.83], [1.4, 4.13, 21.4], [4.35, 4.13, 21.4], [-0.0, 1.7, 21.4], [-0.01, 3.33, 21.96], [2.8, 1.22, 23.59], [2.68, 14.93, 23.51], [-0.01, 3.42, 23.64], [2.45, 1.52, 25.22], [0.85, 1.19, 25.55], [3.55, 0.62, 26.31], [2.67, 3.2, 25.44], [5.1, 3.35, 26.1], [0.01, 9.96, 6.78], [1.39, 7.42, 7.24], [-1.37, 7.46, 7.24], [-0.02, 5.04, 7.23], [0.0, 6.64, 7.83], [2.87, 4.97, 9.25], [2.88, 8.31, 9.32], [0.0, 6.62, 9.54], [2.88, 4.98, 10.96], [-1.4, 9.15, 11.52], [1.4, 9.15, 11.52], [2.88, 6.6, 11.52], [0.0, 6.64, 12.1], [2.88, 8.3, 13.73], [4.27, 5.79, 14.3], [1.48, 5.79, 14.3], [-0.0, 8.35, 14.3], [2.88, 4.98, 14.89], [2.88, 8.3, 16.33], [0.0, 6.64, 16.46], [-0.0, 9.96, 16.59], [2.88, 8.3, 18.04], [1.48, 7.49, 18.62], [4.27, 7.49, 18.62], [2.88, 9.92, 18.62], [2.88, 4.98, 19.19], [-0.0, 6.64, 20.83], [-1.48, 9.11, 21.4], [1.48, 9.11, 21.4], [2.88, 6.68, 21.4], [2.88, 8.3, 21.96], [-0.23, 6.89, 23.82], [2.63, 5.19, 23.72], [2.78, 8.26, 23.65], [-0.07, 6.81, 25.53], [4.13, 6.28, 26.26], [1.08, 5.67, 25.82], [0.36, 8.39, 26.11], [3.22, 8.89, 26.4], [-2.87, 14.94, 6.78], [-1.48, 12.4, 7.24], [1.5, 12.44, 7.24], [2.85, 10.02, 7.23], [2.88, 11.62, 7.83], [-0.0, 9.95, 9.25], [0.0, 13.29, 9.32], [2.88, 11.6, 9.54], [-0.0, 9.96, 10.96], [1.48, 14.13, 11.52], [-1.48, 14.13, 11.52], [0.0, 11.58, 11.52], [2.88, 11.62, 12.1], [-0.0, 13.28, 13.73], [1.4, 10.77, 14.3], [-1.4, 10.77, 14.3], [2.88, 13.33, 14.3], [0.0, 9.96, 14.89], [0.0, 13.28, 16.33], [2.88, 11.62, 16.46], [2.88, 14.94, 16.59], [0.0, 13.28, 18.04], [-1.4, 12.47, 18.62], [1.4, 12.47, 18.62], [0.0, 14.9, 18.62], [0.0, 9.96, 19.19], [2.88, 11.62, 20.83], [1.4, 14.09, 21.4], [-1.4, 14.09, 21.4], [0.0, 11.67, 21.4], [0.0, 13.28, 22.01], [3.18, 12.32, 23.3], [0.21, 9.68, 23.52], [0.19, 13.28, 23.69], [3.23, 11.75, 24.89], [1.88, 10.8, 25.16], [-1.19, 10.79, 25.21], [-2.46, 12.92, 26.18], [0.44, 12.69, 26.39], [0.72, 6.35, 46.85], [3.6, 6.35, 46.98], [3.6, 6.35, 44.95], [2.16, 4.85, 44.92], [2.16, 7.84, 44.92], [0.72, 6.35, 42.85], [3.6, 6.35, 42.88], [3.6, 6.35, 40.82], [2.16, 4.86, 40.82], [2.16, 7.84, 40.82], [0.72, 6.35, 38.76], [3.6, 6.35, 38.76], [3.6, 6.35, 36.7], [2.16, 4.86, 36.7], [2.16, 7.84, 36.7], [0.72, 6.35, 34.64], [3.6, 6.35, 34.64], [3.61, 6.35, 32.59], [2.18, 4.86, 32.63], [2.15, 7.85, 32.53], [0.76, 6.38, 30.52], [3.63, 6.29, 30.52], [3.67, 6.24, 28.46], [2.3, 4.77, 28.58], [2.13, 7.8, 28.51], [0.72, 12.33, 46.85], [-2.15, 12.32, 46.98], [-2.15, 12.32, 44.95], [2.16, 10.83, 44.92], [2.16, 13.82, 44.92], [0.72, 12.32, 42.85], [-2.15, 12.33, 42.88], [-2.15, 12.33, 40.82], [2.16, 10.83, 40.82], [2.16, 13.82, 40.82], [0.72, 12.33, 38.76], [-2.15, 12.33, 38.76], [-2.15, 12.33, 36.7], [2.16, 10.83, 36.7], [2.16, 13.82, 36.7], [0.72, 12.33, 34.64], [-2.15, 12.33, 34.64], [-2.18, 12.31, 32.57], [2.14, 10.83, 32.6], [2.15, 13.8, 32.56], [0.66, 12.35, 30.49], [-2.23, 12.22, 30.45], [-2.27, 12.38, 28.39], [2.03, 10.79, 28.18], [2.0, 13.78, 28.52], [3.6, 9.34, 46.85], [0.72, 9.33, 46.98], [0.72, 9.33, 44.95], [-0.72, 7.84, 44.92], [-0.72, 10.83, 44.92], [3.6, 9.34, 42.85], [0.72, 9.34, 42.88], [0.72, 9.34, 40.82], [-0.72, 7.84, 40.82], [-0.72, 10.83, 40.82], [3.6, 9.34, 38.76], [0.72, 9.34, 38.76], [0.72, 9.34, 36.7], [-0.72, 7.84, 36.7], [-0.72, 10.83, 36.7], [3.6, 9.34, 34.64], [0.72, 9.34, 34.64], [0.7, 9.35, 32.58], [-0.72, 7.86, 32.56], [-0.74, 10.83, 32.58], [3.54, 9.34, 30.51], [0.68, 9.44, 30.48], [0.6, 9.28, 28.44], [-0.85, 7.88, 28.6], [-0.84, 10.81, 28.2], [3.6, 3.36, 46.85], [0.72, 3.36, 46.98], [0.72, 3.36, 44.95], [5.03, 1.86, 44.92], [-0.72, 4.85, 44.92], [3.6, 3.36, 42.85], [0.72, 3.36, 42.88], [0.72, 3.36, 40.82], [5.03, 1.87, 40.82], [-0.72, 4.86, 40.82], [3.6, 3.36, 38.76], [0.72, 3.36, 38.76], [0.72, 3.36, 36.7], [5.03, 1.87, 36.7], [-0.72, 4.86, 36.7], [3.6, 3.36, 34.64], [0.72, 3.36, 34.64], [0.75, 3.36, 32.65], [5.06, 1.85, 32.61], [-0.7, 4.86, 32.63], [3.68, 3.35, 30.6], [0.75, 3.39, 30.67], [0.88, 3.37, 28.73], [5.12, 1.97, 28.49], [-0.57, 4.8, 28.51], [0.72, 0.37, 46.85], [3.6, 0.37, 46.98], [3.6, 0.37, 44.95], [-0.72, 13.82, 44.92], [2.16, 1.86, 44.92], [0.72, 0.37, 42.85], [3.6, 0.37, 42.88], [3.6, 0.37, 40.82], [-0.72, 13.82, 40.82], [2.16, 1.87, 40.82], [0.72, 0.37, 38.76], [3.6, 0.37, 38.76], [3.6, 0.37, 36.7], [-0.72, 13.82, 36.7], [2.16, 1.87, 36.7], [0.72, 0.37, 34.64], [3.6, 0.37, 34.64], [3.6, 0.37, 32.58], [-0.73, 13.81, 32.52], [2.18, 1.86, 32.61], [0.73, 0.32, 30.48], [3.64, 0.4, 30.51], [3.62, 0.47, 28.43], [-0.75, 13.8, 28.5], [2.22, 1.9, 28.67]], "relaxed_positions_A": [[2.88, 4.98, 6.78], [4.27, 2.44, 7.24], [1.5, 2.48, 7.24], [2.85, 0.06, 7.23], [2.88, 1.66, 7.83], [2.87, 14.93, 9.25], [0.0, 3.33, 9.32], [2.88, 1.64, 9.54], [5.75, 0.0, 10.96], [1.48, 4.17, 11.52], [4.27, 4.17, 11.52], [0.0, 1.62, 11.52], [2.88, 1.66, 12.1], [0.0, 3.32, 13.73], [1.4, 0.81, 14.3], [4.35, 0.81, 14.3], [2.88, 3.36, 14.3], [5.75, 0.0, 14.89], [0.0, 3.32, 16.33], [2.88, 1.66, 16.46], [2.88, 4.98, 16.59], [0.0, 3.32, 18.04], [4.35, 2.51, 18.62], [1.4, 2.51, 18.62], [0.0, 4.94, 18.62], [0.0, 0.0, 19.19], [2.88, 1.66, 20.83], [1.4, 4.13, 21.4], [4.35, 4.13, 21.4], [0.0, 1.7, 21.4], [-0.01, 3.33, 21.96], [2.77, 1.24, 23.61], [2.68, 14.94, 23.5], [-0.0, 3.42, 23.64], [2.41, 1.53, 25.25], [0.82, 1.17, 25.58], [3.55, 0.63, 26.32], [2.61, 3.2, 25.5], [5.06, 3.34, 26.1], [0.01, 9.96, 6.78], [1.39, 7.42, 7.24], [-1.37, 7.46, 7.24], [-0.02, 5.04, 7.23], [0.0, 6.64, 7.83], [2.87, 4.97, 9.25], [2.88, 8.31, 9.32], [0.0, 6.62, 9.54], [2.88, 4.98, 10.96], [-1.4, 9.15, 11.52], [1.4, 9.15, 11.52], [2.88, 6.6, 11.52], [0.0, 6.64, 12.1], [2.88, 8.3, 13.73], [4.27, 5.79, 14.3], [1.48, 5.79, 14.3], [0.0, 8.35, 14.3], [2.88, 4.98, 14.89], [2.88, 8.3, 16.33], [0.0, 6.64, 16.46], [0.0, 9.96, 16.59], [2.88, 8.3, 18.04], [1.48, 7.49, 18.62], [4.27, 7.49, 18.62], [2.88, 9.92, 18.62], [2.88, 4.98, 19.19], [0.0, 6.64, 20.83], [-1.48, 9.11, 21.4], [1.48, 9.11, 21.4], [2.88, 6.68, 21.4], [2.88, 8.3, 21.96], [-0.16, 6.88, 23.84], [2.58, 5.19, 23.72], [2.79, 8.26, 23.65], [-0.05, 6.82, 25.55], [4.15, 6.29, 26.27], [1.11, 5.69, 25.89], [0.36, 8.41, 26.15], [3.23, 8.89, 26.39], [-2.87, 14.94, 6.78], [-1.48, 12.4, 7.24], [1.5, 12.44, 7.24], [2.85, 10.02, 7.23], [2.88, 11.62, 7.83], [-0.0, 9.95, 9.25], [0.0, 13.29, 9.32], [2.88, 11.6, 9.54], [-0.0, 9.96, 10.96], [1.48, 14.13, 11.52], [-1.48, 14.13, 11.52], [0.0, 11.58, 11.52], [2.88, 11.62, 12.1], [0.0, 13.28, 13.73], [1.4, 10.77, 14.3], [-1.4, 10.77, 14.3], [2.88, 13.33, 14.3], [0.0, 9.96, 14.89], [0.0, 13.28, 16.33], [2.88, 11.62, 16.46], [2.88, 14.94, 16.59], [0.0, 13.28, 18.04], [-1.4, 12.47, 18.62], [1.4, 12.47, 18.62], [0.0, 14.9, 18.62], [0.0, 9.96, 19.19], [2.88, 11.62, 20.83], [1.4, 14.09, 21.4], [-1.4, 14.09, 21.4], [0.0, 11.67, 21.4], [0.0, 13.28, 22.01], [3.19, 12.33, 23.31], [0.2, 9.69, 23.51], [0.2, 13.28, 23.7], [3.24, 11.75, 24.89], [1.88, 10.79, 25.15], [-1.18, 10.79, 25.22], [-2.47, 12.9, 26.21], [0.45, 12.68, 26.38], [0.73, 6.34, 46.82], [3.6, 6.34, 46.96], [3.6, 6.34, 44.92], [2.16, 4.85, 44.9], [2.16, 7.83, 44.9], [0.72, 6.34, 42.83], [3.6, 6.34, 42.86], [3.6, 6.34, 40.8], [2.16, 4.85, 40.8], [2.16, 7.84, 40.8], [0.72, 6.34, 38.74], [3.6, 6.34, 38.74], [3.6, 6.34, 36.68], [2.16, 4.85, 36.68], [2.16, 7.84, 36.68], [0.72, 6.34, 34.62], [3.6, 6.34, 34.62], [3.61, 6.34, 32.57], [2.18, 4.86, 32.62], [2.16, 7.85, 32.52], [0.76, 6.37, 30.5], [3.64, 6.28, 30.51], [3.67, 6.24, 28.45], [2.3, 4.78, 28.6], [2.13, 7.8, 28.51], [0.73, 12.32, 46.82], [-2.15, 12.32, 46.96], [-2.15, 12.32, 44.92], [2.16, 10.82, 44.9], [2.16, 13.81, 44.9], [0.72, 12.32, 42.83], [-2.15, 12.32, 42.86], [-2.15, 12.32, 40.8], [2.16, 10.83, 40.8], [2.16, 13.81, 40.8], [0.72, 12.32, 38.74], [-2.15, 12.32, 38.74], [-2.15, 12.32, 36.68], [2.16, 10.83, 36.68], [2.16, 13.81, 36.68], [0.72, 12.32, 34.62], [-2.15, 12.32, 34.62], [-2.18, 12.31, 32.55], [2.14, 10.83, 32.58], [2.15, 13.79, 32.55], [0.66, 12.33, 30.47], [-2.23, 12.22, 30.44], [-2.27, 12.38, 28.37], [2.03, 10.79, 28.18], [2.0, 13.78, 28.52], [3.6, 9.33, 46.82], [0.73, 9.33, 46.96], [0.72, 9.33, 44.92], [-0.71, 7.84, 44.9], [-0.71, 10.82, 44.9], [3.6, 9.33, 42.83], [0.72, 9.33, 42.86], [0.72, 9.33, 40.8], [-0.71, 7.84, 40.8], [-0.71, 10.83, 40.8], [3.6, 9.33, 38.74], [0.72, 9.33, 38.74], [0.72, 9.33, 36.68], [-0.71, 7.84, 36.68], [-0.71, 10.83, 36.68], [3.6, 9.33, 34.62], [0.72, 9.33, 34.62], [0.71, 9.35, 32.55], [-0.72, 7.86, 32.55], [-0.74, 10.83, 32.57], [3.54, 9.34, 30.48], [0.69, 9.44, 30.46], [0.6, 9.27, 28.42], [-0.85, 7.88, 28.63], [-0.84, 10.81, 28.2], [3.6, 3.36, 46.82], [0.73, 3.35, 46.96], [0.72, 3.35, 44.92], [5.04, 1.86, 44.9], [-0.71, 4.85, 44.9], [3.6, 3.35, 42.83], [0.72, 3.36, 42.86], [0.72, 3.36, 40.8], [5.04, 1.86, 40.8], [-0.71, 4.85, 40.8], [3.6, 3.36, 38.74], [0.72, 3.36, 38.74], [0.72, 3.36, 36.68], [5.04, 1.86, 36.68], [-0.71, 4.85, 36.68], [3.6, 3.36, 34.62], [0.72, 3.36, 34.62], [0.75, 3.36, 32.63], [5.06, 1.85, 32.6], [-0.69, 4.86, 32.62], [3.69, 3.35, 30.58], [0.75, 3.39, 30.65], [0.89, 3.37, 28.71], [5.13, 1.96, 28.48], [-0.57, 4.79, 28.5], [0.73, 0.37, 46.82], [3.6, 0.36, 46.96], [3.6, 0.36, 44.92], [-0.71, 13.81, 44.9], [2.16, 1.86, 44.9], [0.72, 0.37, 42.83], [3.6, 0.37, 42.86], [3.6, 0.37, 40.8], [-0.71, 13.81, 40.8], [2.16, 1.86, 40.8], [0.72, 0.37, 38.74], [3.6, 0.37, 38.74], [3.6, 0.37, 36.68], [-0.71, 13.81, 36.68], [2.16, 1.86, 36.68], [0.72, 0.37, 34.62], [3.6, 0.37, 34.62], [3.61, 0.37, 32.56], [-0.73, 13.8, 32.51], [2.18, 1.85, 32.6], [0.73, 0.33, 30.47], [3.65, 0.4, 30.5], [3.63, 0.47, 28.42], [-0.75, 13.8, 28.5], [2.22, 1.9, 28.68]], "largest_force_eV_per_A": 0.018}, "run_times": ["structure search with the learned potential PET-MAD and D3 (242 atoms): 625 s on 16 vCPUs (AMD EPYC).", "r²SCAN+rVV10 potentials and edges of a bulk crystal in our DFT code, 2 runs (5 to 13 atoms): 6 to 8 s each on 16 vCPUs (AMD EPYC).", "HSE06 band edges of a bulk crystal in our DFT code, 2 runs (5 to 13 atoms): 6 to 21 s each on 16 vCPUs (AMD EPYC).", "r²SCAN+rVV10 relaxation of a slab in our DFT code, 5 runs (117 to 242 atoms): 117 to 1,521 s each on 16 vCPUs (AMD EPYC).", "r²SCAN+rVV10 single point of a slab in our DFT code, 5 runs (117 to 242 atoms): 73 to 428 s each on 16 vCPUs (AMD EPYC)."]}